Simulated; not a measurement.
{"series": "Adsorption of H on fluorinated SiO₂", "what_changes": "its form and face", "about": "These values are gathered from the members' own records, and the series may have further members that aren't given here. A pair of members is compared in the methods that have both. The methods disagree on it if two put it in opposite orders, each by more than any stated margin, and it's otherwise too close to tell if one is within that margin. Signs are counted likewise. A percentage is null where the mean size is within the margin. Agreement between methods doesn't show that they're right.", "quantities": [{"quantity": "adsorption energy, in eV", "methods_and_checks": ["Plane-wave PAW DFT, with one adsorbate in a periodic slab's cell. A learned potential proposed the poses, r²SCAN+rVV10 relaxed the best, and the other functionals took its lowest structure, which they relaxed again on metals and left as it was elsewhere, so another form may be lower in them. Each value is for the lowest structure found in which the adsorbate stays whole, counted from the clean slab and the free adsorbate, and is negative for binding. A member that reacted in every start, or in effect in its lowest structure, is missing. Reactions weren't searched for and no barrier was calculated, so a member with no remark on a lower product may be only metastable too. Members can also differ in their cell, as each one's coverage shows, and unlike surfaces in their slab's thickness and in how fully they're ended."], "members": [{"member": "α-quartz SiO₂(0001) with 9.7 F per nm²", "note": "0.7 per nm²; no bond to the surface; its class is unchecked against measurements", "r²SCAN+rVV10": -0.07, "rev-vdW-DF2": -0.06, "RPBE-D3": -0.03, "HSE06-D3": -0.02, "ωB97M-V": 0.04}, {"member": "α-cristobalite SiO₂(101) with 4.9 F per nm²", "note": "0.6 per nm²; no bond to the surface; its class is unchecked against measurements", "r²SCAN+rVV10": -0.08, "rev-vdW-DF2": -0.07, "RPBE-D3": -0.05, "HSE06-D3": -0.04, "ωB97M-V": 0.03}, {"member": "amorphous SiO₂ with 4.1 F per nm²", "note": "0.7 per nm²; H bonded to the surface's O at 0.96 Å, with 1 Si–O bond of the slab opened; counted from a metastable form of the clean slab; its class is unchecked against measurements; its own record has a doubt", "r²SCAN+rVV10": -0.25, "rev-vdW-DF2": -0.49, "RPBE-D3": -0.58, "HSE06-D3": -0.32, "ωB97M-V": -0.08}], "agreement": {"margin": 0.05, "all methods": {"on_each_member's_sign": {"agree": 1, "disagree": 0, "too_close_to_tell": 2}, "on_each_pair's_order": {"agree": 2, "disagree": 0, "too_close_to_tell": 1}}, "rev-vdW-DF2 against r²SCAN+rVV10": {"on_each_member's_sign": {"agree": 3, "disagree": 0}, "on_each_pair's_order": {"agree": 2, "disagree": 0, "too_close_to_tell": 1}, "mean_difference": -0.0733, "mean_absolute_difference_as_percent_of_the_mean_size": 65.0, "mean_absolute_difference_in_changes_between_members_as_percent_of_their_mean_size": 138.9}, "RPBE-D3 against r²SCAN+rVV10": {"on_each_member's_sign": {"agree": 1, "disagree": 0, "too_close_to_tell": 2}, "on_each_pair's_order": {"agree": 2, "disagree": 0, "too_close_to_tell": 1}, "mean_difference": -0.0867, "mean_absolute_difference_as_percent_of_the_mean_size": 100.0, "mean_absolute_difference_in_changes_between_members_as_percent_of_their_mean_size": 205.6}, "HSE06-D3 against r²SCAN+rVV10": {"on_each_member's_sign": {"agree": 1, "disagree": 0, "too_close_to_tell": 2}, "on_each_pair's_order": {"agree": 2, "disagree": 0, "too_close_to_tell": 1}, "mean_difference": 0.00667, "mean_absolute_difference_as_percent_of_the_mean_size": 40.0, "mean_absolute_difference_in_changes_between_members_as_percent_of_their_mean_size": 66.7}, "ωB97M-V against r²SCAN+rVV10": {"on_each_member's_sign": {"agree": 1, "disagree": 0, "too_close_to_tell": 2}, "on_each_pair's_order": {"agree": 2, "disagree": 0, "too_close_to_tell": 1}, "mean_difference": 0.13, "mean_absolute_difference_as_percent_of_the_mean_size": 97.5, "mean_absolute_difference_in_changes_between_members_as_percent_of_their_mean_size": 33.3}}}]}